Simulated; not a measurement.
{"formula": "Mg3MnN3", "space_group": "P6_3/mmc", "property": "magnetic ground state among collinear orders", "method": {"name": "r²SCAN", "program": "dft", "known_error": "On insulators without a U in our tests, it told rightly whether a magnet has a net moment or is an antiferromagnet in 124 of 135, missed measured ordered moments by 0.4 μB on average, and gave an order to 9 of 22 that really have none. Its competing phases and elements may have used any of our builds. Put on one zero, their energies agreed within 0.13 meV per atom in nine of ten, but about one magnetic run in fifty ended in another state."}, "notes": ["The moments are spins alone, and a site's is that within a sphere whose radius is about 0.4 of its atom's shortest bond."], "caution": "Some of these results are doubtful; see the notes after them.", "structure": {"cell": {"a": 6.857, "c": 4.302}, "sites": [["Mg", "6h", 0.8284, 0.6568, 0.25], ["Mn", "2c", "1/3", "2/3", 0.25], ["N", "6h", 0.1848, 0.3696, 0.25]], "relaxed_in": "r²SCAN", "starting_structure": "a guess, made by putting other elements into another crystal's structure, and relaxing or resizing it with learned potentials"}, "values": {"magnetic_order": "antiferromagnetic", "kind_of_order_is_decided_in_this_method": true, "net_moment_μB_per_formula_unit": 0.0, "site_moments_μB": {"Mn": [1.59, -1.59]}, "list_of_orders": [{"order": "the ground state's order (spins opposed in none of the Mn–Mn pairs at 4.30 Å, all at 4.51 Å and none at 6.87 Å)", "energy_meV_per_magnetic_atom": -38}, {"order": "spins opposed in all of the Mn–Mn pairs at 4.30 Å, half at 4.51 Å and 2/3 at 6.87 Å", "energy_meV_per_magnetic_atom": -28}, {"order": "spins opposed in all of the Mn–Mn pairs at 4.30 Å, half at 4.51 Å and none at 6.87 Å", "energy_meV_per_magnetic_atom": -27}, {"order": "spins opposed in none of the Mn–Mn pairs at 4.30 Å, 2/3 at 4.51 Å and 2/3 at 6.87 Å", "energy_meV_per_magnetic_atom": -25}, {"order": "parallel spins", "energy_meV_per_magnetic_atom": 0}]}, "ground_state": {"method": "r²SCAN", "program": "dft", "energy_above_hull_meV_per_atom": 119}, "notes_on_the_results": {"notes": ["By their coarse meshes of k-points, the list's energies can be several meV off.", "The crystal's relaxation began in space group P6_3/m with 14 atoms in the primitive cell, and ended within 0.03 Å of the higher symmetry of space group P6_3/mmc.", "Another structure of this formula, one built by analogy with a form of Ca₃MnN₃, in space group Cmcm, lies 36 meV per atom below the crystal.", "Spins are parallel out to 4.30 Å, and opposed in all of the Mn–Mn pairs at 4.51 Å. The spins form alternating (001) layers, 2.2 Å apart.", "This is the lowest state found from 12 collinear starts. The list's distances and energies, per Mn, are from rougher runs with fewer k-points, on the structure relaxed from parallel spins. With the two compared states relaxed and with the full k-points, this state lies 38 meV per Mn below parallel spins. The list leaves out further states, from −12.8 up.", "Without a U, the gap in r²SCAN of a compound with moments on an open d shell can be several times too narrow."]}}